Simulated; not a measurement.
{"material": "I4/mcm TlSe(110) on R-3m MgAl₂Se₄(0001)", "family": "junctions of semiconductors and insulators", "design": {"substrate": "MgAl2Se4", "film": "TlSe", "fit": 1}, "method": "One abrupt interface between two stoichiometric slabs in vacuum, at 0 K, with the film strained to the substrate. Indices are on the axes of each space group's standard setting. Each crystal was relaxed beforehand in r²SCAN+rVV10 in VASP. The learned potential PET-MAD ranked its faces and endings, and with D3 chose the arrangement, and but for magnetic metals and some other magnets set the film's thinning and inner displacements and each slab's far face, which DFT holds as they are. r²SCAN+rVV10 in our DFT code (PAW, 480 eV, dipole correction) relaxed up to 6 Å on each side of the interface, and the same atoms of each slab alone, for up to three pairs of endings. The values are those of the pair with the highest work of separation less the cost of its two cuts, which is the potential's less what the bare slabs gain in DFT. Band edges are those of the unstrained bulk crystals in HSE06, plus any spin–orbit shift from r²SCAN in VASP, lined up by the atoms' potentials in each slab's middle, and followed to the interface along any field there.", "check_against_measurements": {"summary": "The valence offsets were compared with published measurements on 103 pairs, whatever face was measured, and the conduction offsets on 40, many of them derived from measured gaps. They were 0.91 and 0.93 eV off (root mean square). Half of the valence offsets were within 0.38 eV, but 19 missed by over 1 eV, and the worst by 3.9 eV. Sorted afterwards, those with a face that is said to be made neutral by a partly filled plane, or with a warning of a field, did no better than predicting no change, and those with a gap of over 6 eV were about 1.2 eV off. The work and the dipole are unchecked. About a fifth of the library was added after this comparison: most of its magnets, ordered alloys and semimetals, every crystal of over 24 atoms, and those with Pr, Nd or a noble gas.", "properties": {"valence offset": {"bar": "missed, with a mean error in a change of 0.92 eV, against a bar of 0.35 and 1.76 for predicting no change", "least_change_taken_as_resolved": "0.95 eV"}, "conduction offset": {"bar": "missed, with a mean error in a change of 0.70 eV, against a bar of 0.35 and 1.42 for predicting no change", "least_change_taken_as_resolved": "0.95 eV"}}}, "known_limit": "Our DFT code often warns that a k-mesh, which is shifted off Γ, lacks the crystal's symmetry. For 107 bulk crystals with that warning, the HSE06 gaps were within 0.1 eV of VASP's. Its effect on the slabs is untested.", "warnings": ["Spin–orbit coupling may close or invert TlSe's gap, which these edges don't allow for, so they may be out by a few tenths of an eV.", "Nothing tests how far the two crystals would react in time, or whether this interface could be grown. Other faces, endings or oxygen contents can give very different values."], "caution": "Some of these results are doubtful; see the notes after them.", "substrate": {"formula": "MgAl2Se4", "space_group": "R-3m", "lattice_lengths_A": [3.874, 3.874, 38.571], "face": "(0001)", "cells_in_the_ending": 1, "outer_planes_before_relaxing": "Se, Al at 1.1 Å", "on_the_relaxed_bare_face": "each element's outermost atom lies at a depth of 0.0 Å for Se, 1.1 Å for Al and 4.8 Å for Mg", "hse06_gap_eV": 1.96, "r2scan_rvv10_gap_without_spin_orbit_coupling_eV": 1.75, "spin_orbit_coupling_included": true, "bare_ionisation_energy_eV": 5.38, "bare_electron_affinity_eV": 3.42}, "film": {"formula": "TlSe", "space_group": "I4/mcm", "lattice_lengths_A": [8.043, 8.043, 7.039], "face": "(110)", "cells_in_the_ending": 1, "outer_planes_before_relaxing": "Tl, Se at 0.8 Å, Tl₂Se₂ at 2.8 Å (the cut goes through a plane of Tl₂, and leaves it partly filled, with Tl)", "on_the_relaxed_bare_face": "each element's outermost atom lies at a depth of 0.0 Å for Tl and 0.4 Å for Se", "note": "The lattice lengths are the unstrained crystal's, and the bare levels the strained film's.", "hse06_gap_eV": 0.52, "r2scan_rvv10_gap_without_spin_orbit_coupling_eV": 0.17, "spin_orbit_coupling_included": true, "bare_ionisation_energy_eV": 4.46, "bare_electron_affinity_eV": 3.93}, "fit": "1 cell of TlSe(110) on 3 of MgAl₂Se₄(0001), with [1-11] along [10-10], in 39.0 Å² and 74 atoms; the film is strained by +2.2% and −4.7% in the plane and +1.5% along its normal", "values": {"valence_offset_eV": 0.97, "conduction_offset_eV": -0.46, "work_of_separation_J_per_m2": 0.2, "shortest_distance_across_A": 3.72, "interface_dipole_eV": 0.05, "alignment": "straddling (type I), with the lower conduction edge in TlSe and the higher valence edge in TlSe"}, "standard_errors": {}, "definitions": {"valence_offset_eV": "The film's valence edge less the substrate's.", "conduction_offset_eV": "The film's conduction edge less the substrate's.", "work_of_separation_J_per_m2": "The energy to part the interface into two relaxed slabs, with the film still strained.", "shortest_distance_across_A": "The shortest distance between an atom of the substrate and one of the film.", "interface_dipole_eV": "How far joining raises the film's levels against the substrate's, from where a common vacuum level puts them."}, "search": ["the learned potential PET-MAD, with D3's dispersion, relaxed 32 placings, and has a work of separation of 0.20 J/m² for this one", "MgAl₂Se₄ ends, before relaxing and in one cell of its face, in Se, Al at 1.1 Å", "TlSe ends, before relaxing and in one cell of its face, in Tl, Se at 0.8 Å, Tl₂Se₂ at 2.8 Å (the cut goes through a plane of Tl₂, and leaves it partly filled, with Tl)"], "other_endings": [], "bonding": "shortest distance across 3.72 Å (Tl–Se, the film's atom first); contacts within 1.17 times their covalent radii and 0.7 Å of both atoms' shortest: none", "structure": {"cell_A": [[0.0, 6.71, 0.0], [-5.811, -3.355, 0.0], [0.0, 0.0, 61.44]], "symbols": "Se Al Se Mg Se Al Se Se Al Se Mg Se Al Se Se Al Se Mg Se Al Se Se Al Se Mg Se Al Se Se Al Se Mg Se Al Se Se Al Se Mg Se Al Se Tl Se Tl Tl Se Se Se Tl Tl Se Tl Tl Se Se Se Tl Tl Se Tl Tl Se Se Se Tl Tl Se Tl Tl Se Se Se Tl", "substrate_atoms": 42, "positions_from_the_learned_potential_A": [[-1.93, 1.1, 6.74], [-3.87, 2.22, 7.8], [-3.87, 2.24, 10.08], [-1.94, 1.12, 11.52], [-1.94, 3.36, 12.95], [-3.87, 0.0, 15.23], [-1.94, 1.12, 16.29], [-1.94, 3.36, 19.6], [-1.94, 1.12, 20.66], [-1.94, 1.12, 22.94], [-3.87, 0.0, 24.37], [-3.88, 2.24, 25.81], [-3.89, 2.23, 28.09], [-3.89, -0.01, 29.13], [-3.87, 4.46, 6.74], [-5.81, -1.13, 7.8], [-5.81, -1.12, 10.08], [-3.87, -2.24, 11.52], [-3.87, -0.0, 12.95], [-0.0, 0.0, 15.23], [-3.87, -2.24, 16.29], [-3.87, -0.0, 19.6], [-3.87, -2.24, 20.66], [-3.87, -2.24, 22.94], [0.0, 0.0, 24.37], [-0.0, 2.23, 25.8], [-0.01, 2.22, 28.08], [-0.01, 6.7, 29.17], [-5.81, 1.1, 6.74], [-1.93, 5.58, 7.8], [-1.94, 5.59, 10.08], [0.0, 4.47, 11.52], [-0.0, -0.0, 12.95], [-1.94, 3.36, 15.23], [-5.81, 1.12, 16.29], [-0.0, -0.0, 19.6], [0.0, 4.47, 20.66], [-5.81, 1.12, 22.94], [-1.94, 3.36, 24.37], [-1.94, 5.59, 25.81], [-1.94, 5.58, 28.09], [-1.94, 3.34, 29.14], [-0.71, -0.31, 54.7], [-0.66, 3.05, 54.26], [-2.2, 2.4, 52.19], [-4.95, 0.38, 52.18], [-4.74, 3.11, 52.13], [-2.41, -0.33, 52.11], [-0.67, 3.07, 50.08], [-3.57, -1.96, 49.23], [-0.67, -0.28, 49.24], [-3.57, 1.39, 48.44], [-5.04, 0.57, 46.35], [-2.11, 2.22, 46.35], [-1.73, 4.88, 46.35], [-5.41, -2.09, 46.35], [-3.57, 1.4, 44.26], [-0.67, -0.28, 43.46], [-3.57, -1.96, 43.47], [-0.67, 3.07, 42.67], [-2.13, 2.25, 40.58], [-5.02, 0.54, 40.58], [-4.64, 3.2, 40.58], [-2.51, -0.41, 40.58], [-0.67, 3.07, 38.48], [-3.56, -1.94, 37.61], [-0.65, -0.28, 37.76], [-3.59, 1.4, 36.85], [-5.09, 0.72, 34.72], [-2.05, 2.08, 34.76], [-1.81, 4.8, 34.78], [-5.33, -2.01, 34.83], [-3.53, 1.38, 32.67], [-3.64, -2.05, 32.21]], "relaxed_positions_A": [[-1.93, 1.1, 6.74], [-3.87, 2.22, 7.8], [-3.87, 2.24, 10.08], [-1.94, 1.12, 11.52], [-1.94, 3.36, 12.95], [-3.87, 0.0, 15.23], [-1.94, 1.12, 16.29], [-1.94, 3.36, 19.6], [-1.94, 1.12, 20.66], [-1.94, 1.12, 22.94], [-3.87, 0.0, 24.37], [-3.88, 2.24, 25.82], [-3.88, 2.23, 28.11], [-3.88, -0.01, 29.14], [-3.87, 4.46, 6.74], [-5.81, -1.13, 7.8], [-5.81, -1.12, 10.08], [-3.87, -2.24, 11.52], [-3.87, 0.0, 12.95], [0.0, 0.0, 15.23], [-3.87, -2.24, 16.29], [-3.87, 0.0, 19.6], [-3.87, -2.24, 20.66], [-3.87, -2.24, 22.94], [0.0, 0.0, 24.37], [-0.0, 2.23, 25.8], [0.0, 2.22, 28.09], [-0.01, 6.7, 29.17], [-5.81, 1.1, 6.74], [-1.93, 5.58, 7.8], [-1.94, 5.59, 10.08], [0.0, 4.47, 11.52], [0.0, 0.0, 12.95], [-1.94, 3.36, 15.23], [-5.81, 1.12, 16.29], [0.0, 0.0, 19.6], [0.0, 4.47, 20.66], [-5.81, 1.12, 22.94], [-1.94, 3.36, 24.37], [-1.93, 5.59, 25.81], [-1.94, 5.58, 28.1], [-1.93, 3.34, 29.16], [-0.7, -0.3, 54.64], [-0.66, 3.05, 54.19], [-2.2, 2.4, 52.12], [-4.95, 0.38, 52.12], [-4.73, 3.11, 52.06], [-2.41, -0.33, 52.05], [-0.67, 3.07, 50.01], [-3.57, -1.95, 49.17], [-0.66, -0.28, 49.17], [-3.57, 1.4, 48.38], [-5.03, 0.58, 46.28], [-2.11, 2.22, 46.29], [-1.73, 4.88, 46.29], [-5.41, -2.09, 46.28], [-3.57, 1.4, 44.19], [-0.67, -0.28, 43.39], [-3.57, -1.96, 43.4], [-0.67, 3.07, 42.61], [-2.13, 2.25, 40.51], [-5.01, 0.54, 40.51], [-4.64, 3.2, 40.51], [-2.5, -0.41, 40.51], [-0.66, 3.08, 38.42], [-3.56, -1.94, 37.62], [-0.66, -0.28, 37.7], [-3.59, 1.4, 36.85], [-5.08, 0.7, 34.72], [-2.06, 2.11, 34.76], [-1.8, 4.82, 34.75], [-5.35, -2.02, 34.81], [-3.54, 1.38, 32.65], [-3.65, -2.05, 32.24]], "largest_force_eV_per_A": 0.033}, "notes_on_the_results": {"warnings": ["TlSe's bare levels, and so the dipole, are those of its partly filled plane, and may be far from a real surface's. So may the line-up, where the crystals hardly bond."]}, "run_times": ["structure search with the learned potential PET-MAD and D3 (74 atoms): 201 s on 16 vCPUs (AMD EPYC).", "r²SCAN+rVV10 potentials and edges of a bulk crystal in our DFT code, 2 runs (7 to 8 atoms): 10 to 18 s each on 16 vCPUs (AMD EPYC, Intel Xeon).", "HSE06 band edges of a bulk crystal in our DFT code, 2 runs (7 to 8 atoms): 10 s each on 16 vCPUs (AMD EPYC).", "r²SCAN+rVV10 relaxation of a slab in our DFT code, 3 runs (32 to 74 atoms): 32 to 137 s each on 16 vCPUs (AMD EPYC).", "r²SCAN+rVV10 single point of a slab in our DFT code, 3 runs (32 to 74 atoms): 25 to 87 s each on 16 vCPUs (AMD EPYC, Intel Xeon)."]}